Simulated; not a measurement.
{"material": "Fm-3m Pt(111) on Pnma Sn₂S₃(001)", "family": "metals on semiconductors and insulators", "design": {"substrate": "Sn2S3", "film": "Pt", "fit": 1}, "method": "One abrupt interface between two stoichiometric slabs in vacuum, at 0 K, with the film strained to the substrate. Indices are on the axes of each space group's standard setting. Each crystal was relaxed beforehand in r²SCAN+rVV10 in VASP. The learned potential PET-MAD ranked its faces and endings, and with D3 chose the arrangement, and but for magnetic metals and some other magnets set the film's thinning and inner displacements and each slab's far face, which DFT holds as they are. r²SCAN+rVV10 in our DFT code (PAW, 480 eV, dipole correction) relaxed up to 6 Å on each side of the interface, and the same atoms of each slab alone, for up to three pairs of endings. The values are those of the pair with the highest work of separation less the cost of its two cuts, which is the potential's less what the bare slabs gain in DFT. Band edges are those of the unstrained bulk crystals in HSE06, plus any spin–orbit shift from r²SCAN in VASP, lined up by the atoms' potentials in each slab's middle, and followed to the interface along any field there.", "check_against_measurements": {"summary": "The barriers were compared with published measurements on 249 pairs, whatever face was measured and with a pair's two barriers related by its measured gap, and were 0.45 eV off for electrons and 0.53 for holes (root mean square), with the largest misses on wide gaps. Their differences between two substrates under one metal beat predicting none, though for electrons only narrowly without the gaps of over 5 eV, but those between two metals on one substrate didn't: they were 0.44 eV off against 0.38, though 70% of those measured at 0.2 eV or more had the right sign. The works were compared with those of 62 pairs, mostly from liquid drops on ceramics or glass and then raised by 28% (the median by which the solid metals' calculated surface energies exceed their liquids' measured surface tensions), and were 0.76 J/m² too high on average, most of all on nitrides, SiC and diamond, and their differences were worse than predicting none (1.04 against 0.54 J/m²). The dipole is unchecked. Where two metals' barriers were calculated to differ by 0.65 eV or more, the measured difference was typically a third of that, so a ranking of metals is the calculation's, and may not hold in real contacts. The 25 electron barriers that were calculated at 0.6 eV or less, with 1.5 eV or more for holes, were 0.5 eV too low on average. About a fifth of the library was added after this comparison: most of its magnets, ordered alloys and semimetals, every crystal of over 24 atoms, and those with Pr, Nd or a noble gas. Eleven electron barriers with those metals, seven of them Cr's, were then 0.77 eV off, or 0.43 without Cr on BN, which was 2.2 eV too low. Three more were stopped unfinished.", "properties": {"electron barrier": {"bar": "missed, with an error in a change of substrate of 0.63 eV, against a bar of 0.40 and 1.31 for predicting no change", "least_change_taken_as_resolved": "0.65 eV"}, "hole barrier": {"bar": "missed, with an error in a change of substrate of 0.80 eV, against a bar of 0.40 and 1.71 for predicting no change", "least_change_taken_as_resolved": "0.8 eV"}}, "failed": {"a barrier's change between two metals on one substrate": "an error of 0.44 eV, against a bar of 0.40 and 0.38 for predicting no change", "work of separation": "an error in a change of 1.04 J/m², against a bar of 0.45 and 0.54 for predicting no change"}}, "known_limit": "Against measurements of liquid metals on crystals with a gap, this method's works of separation did worse than predicting no change. They are those of ideal, clean faces, and can be many times the measured ones, above all on diamond, SiC and nitrides.", "warnings": ["Nothing tests how far the two crystals would react in time, or whether this interface could be grown. Other faces, endings or oxygen contents can give very different values."], "caution": "Some of these results are doubtful; see the notes after them.", "substrate": {"formula": "Sn2S3", "space_group": "Pnma", "lattice_lengths_A": [8.954, 3.755, 14.103], "face": "(001)", "cells_in_the_ending": 1, "outer_planes_before_relaxing": "S, Sn at 0.6 Å, S at 1.5 Å, Sn at 2.3 Å", "on_the_relaxed_bare_face": "each element's outermost atom lies at a depth of 0.0 Å for S and 0.7 Å for Sn", "hse06_gap_eV": 1.22, "r2scan_rvv10_gap_without_spin_orbit_coupling_eV": 0.81, "spin_orbit_coupling_included": true, "bare_ionisation_energy_eV": 5.61, "bare_electron_affinity_eV": 4.39}, "film": {"formula": "Pt", "space_group": "Fm-3m", "lattice_lengths_A": [3.935, 3.935, 3.935], "face": "(111)", "cells_in_the_ending": 1, "outer_planes_before_relaxing": "Pt, Pt at 2.3 Å", "note": "The lattice lengths are the unstrained crystal's, and the bare levels the strained film's.", "bare_work_function_eV": 5.83}, "fit": "10 cells of Pt(111) on 2 of Sn₂S₃(001), with [2-31] along [010], in 67.3 Å² and 140 atoms; the film is strained by +3.7% and −3.3% in the plane and −0.2% along its normal", "values": {"electron_barrier_eV": 0.45, "hole_barrier_eV": 0.77, "work_of_separation_J_per_m2": 1.35, "shortest_distance_across_A": 2.23, "interface_dipole_eV": 1.0}, "standard_errors": {}, "definitions": {"electron_barrier_eV": "The substrate's conduction edge less the Fermi level.", "hole_barrier_eV": "The Fermi level less the substrate's valence edge.", "work_of_separation_J_per_m2": "The energy to part the interface into two relaxed slabs, with the film still strained.", "shortest_distance_across_A": "The shortest distance between an atom of the substrate and one of the film.", "interface_dipole_eV": "How far joining raises the film's levels against the substrate's, from where a common vacuum level puts them."}, "search": ["the learned potential PET-MAD, with D3's dispersion, relaxed 32 placings, and has a work of separation of 1.38 J/m² for this one", "Sn₂S₃ ends, before relaxing and in one cell of its face, in S, Sn at 0.6 Å, S at 1.5 Å, Sn at 2.3 Å"], "other_endings": [], "bonding": "shortest distance across 2.23 Å (Pt–S, the film's atom first); contacts within 1.17 times their covalent radii and 0.7 Å of both atoms' shortest: Pt–S 11.9 per nm² at 2.23–2.41 Å, Pt–Sn 5.9 per nm² at 2.58–2.73 Å", "structure": {"cell_A": [[-7.51, 0.0, 0.0], [-3.755, -8.954, 0.0], [0.0, 0.0, 53.76]], "symbols": "S Sn S Sn S S Sn S Sn S S Sn S Sn S S Sn S Sn S S Sn S Sn S S Sn S Sn S S Sn S Sn S S Sn S Sn S S Sn S Sn S S Sn S Sn S S Sn S Sn S S Sn S Sn S S Sn S Sn S S Sn S Sn S S Sn S Sn S S Sn S Sn S Pt Pt Pt Pt Pt Pt Pt Pt Pt Pt Pt Pt Pt Pt Pt Pt Pt Pt Pt Pt Pt Pt Pt Pt Pt Pt Pt Pt Pt Pt Pt Pt Pt Pt Pt Pt Pt Pt Pt Pt Pt Pt Pt Pt Pt Pt Pt Pt Pt Pt Pt Pt Pt Pt Pt Pt Pt Pt Pt Pt", "substrate_atoms": 80, "positions_from_the_learned_potential_A": [[-4.7, -1.91, 6.95], [-6.57, -0.22, 7.66], [-6.58, -4.73, 8.41], [-4.7, -3.11, 9.15], [-4.7, -7.51, 9.93], [-6.57, -1.5, 9.95], [-6.57, -5.93, 10.68], [-4.69, -4.29, 11.44], [-4.69, -8.78, 12.32], [-6.57, -7.04, 12.94], [-6.57, -2.56, 14.01], [-4.69, -4.31, 14.63], [-4.69, -8.78, 15.5], [-6.57, -1.46, 16.27], [-6.57, -5.93, 16.95], [-4.69, -3.02, 17.06], [-4.69, -7.49, 17.73], [-6.57, -0.18, 18.5], [-6.57, -4.65, 19.37], [-4.69, -6.39, 19.99], [-4.69, -1.92, 21.06], [-6.57, -0.17, 21.68], [-6.57, -4.65, 22.55], [-4.69, -3.01, 23.32], [-4.69, -7.5, 24.0], [-6.57, -1.45, 24.11], [-6.57, -5.94, 24.78], [-4.69, -4.3, 25.55], [-4.69, -8.78, 26.43], [-6.57, -7.04, 27.04], [-6.57, -2.56, 28.11], [-4.69, -4.31, 28.73], [-4.6, -8.67, 29.53], [-6.53, -1.37, 30.35], [-6.57, -5.95, 30.94], [-4.71, -2.99, 31.25], [-4.64, -7.46, 31.74], [-6.54, -0.2, 32.82], [-6.47, -4.02, 32.86], [-5.02, -6.29, 34.04], [-0.94, -1.91, 6.95], [-2.82, -0.22, 7.66], [-2.82, -4.73, 8.41], [-8.45, -3.11, 9.15], [-8.45, -7.51, 9.93], [-2.82, -1.5, 9.95], [-2.82, -5.93, 10.68], [-8.45, -4.29, 11.44], [-8.45, -8.78, 12.32], [-10.33, -7.04, 12.94], [-2.82, -2.56, 14.01], [-8.45, -4.31, 14.63], [-8.45, -8.78, 15.5], [-2.82, -1.46, 16.27], [-2.82, -5.93, 16.95], [-8.45, -3.02, 17.06], [-8.45, -7.49, 17.73], [-2.82, -0.18, 18.5], [-2.82, -4.65, 19.37], [-8.45, -6.39, 19.99], [-0.94, -1.92, 21.06], [-2.82, -0.17, 21.68], [-2.82, -4.65, 22.55], [-8.45, -3.01, 23.32], [-8.45, -7.5, 24.0], [-2.82, -1.45, 24.11], [-2.82, -5.94, 24.78], [-8.45, -4.3, 25.55], [-8.45, -8.78, 26.43], [-10.33, -7.04, 27.04], [-2.82, -2.56, 28.11], [-8.45, -4.31, 28.73], [-8.53, -8.62, 29.55], [-2.83, -1.22, 30.25], [-2.86, -5.82, 31.13], [-8.36, -2.98, 31.31], [-8.55, -7.41, 31.8], [-2.95, -0.03, 32.95], [-2.57, -2.67, 33.41], [-8.51, -5.8, 33.9], [-7.64, -7.1, 46.81], [-8.67, -8.32, 44.54], [-6.71, -5.96, 42.3], [-7.73, -7.21, 40.05], [-8.77, -8.46, 37.69], [-7.14, -8.79, 35.3], [-2.38, -5.31, 46.81], [-3.42, -6.53, 44.54], [-8.96, -4.17, 42.3], [-2.49, -5.4, 40.07], [-3.49, -6.64, 37.87], [-9.46, -7.01, 35.57], [-5.01, -6.21, 46.81], [-6.05, -7.43, 44.54], [-4.08, -5.06, 42.3], [-5.12, -6.29, 40.07], [-6.15, -7.52, 37.78], [-4.48, -7.94, 35.56], [-2.0, -2.62, 46.81], [-3.04, -3.84, 44.54], [-1.08, -1.48, 42.3], [-2.15, -2.7, 40.06], [-3.19, -3.92, 37.84], [-9.13, -4.22, 35.5], [-4.63, -3.52, 46.81], [-5.67, -4.74, 44.54], [-3.7, -2.38, 42.3], [-4.77, -3.59, 40.07], [-5.83, -4.81, 37.83], [-4.15, -5.06, 35.69], [-7.26, -4.41, 46.81], [-8.3, -5.64, 44.54], [-6.33, -3.27, 42.3], [-7.39, -4.5, 40.06], [-8.38, -5.76, 37.81], [-6.86, -6.11, 35.5], [-4.26, -0.83, 46.81], [-5.29, -2.05, 44.54], [-7.08, -8.65, 42.3], [-4.4, -0.92, 40.03], [-5.53, -2.13, 37.75], [-3.99, -2.41, 35.55], [-6.88, -1.73, 46.81], [-7.92, -2.95, 44.54], [-5.96, -0.59, 42.3], [-7.03, -1.82, 40.05], [-8.1, -3.04, 37.78], [-6.52, -3.34, 35.41], [-10.26, -8.0, 46.81], [-7.55, -0.26, 44.54], [-9.34, -6.86, 42.3], [-10.36, -8.1, 40.06], [-0.16, -0.35, 37.76], [-6.1, -0.68, 35.12], [-5.38, -8.89, 46.81], [-2.67, -1.16, 44.54], [-4.46, -7.75, 42.3], [-1.75, -0.03, 40.05], [-2.83, -1.23, 37.77], [-1.19, -1.58, 35.45]], "relaxed_positions_A": [[-4.7, -1.91, 6.95], [-6.57, -0.22, 7.66], [-6.58, -4.73, 8.41], [-4.7, -3.11, 9.15], [-4.7, -7.51, 9.93], [-6.57, -1.5, 9.95], [-6.57, -5.93, 10.68], [-4.69, -4.29, 11.44], [-4.69, -8.78, 12.32], [-6.57, -7.04, 12.94], [-6.57, -2.56, 14.01], [-4.69, -4.31, 14.63], [-4.69, -8.78, 15.5], [-6.57, -1.46, 16.27], [-6.57, -5.93, 16.95], [-4.69, -3.02, 17.06], [-4.69, -7.49, 17.73], [-6.57, -0.18, 18.5], [-6.57, -4.65, 19.37], [-4.69, -6.39, 19.99], [-4.69, -1.92, 21.06], [-6.57, -0.17, 21.68], [-6.57, -4.65, 22.55], [-4.69, -3.01, 23.32], [-4.69, -7.5, 24.0], [-6.57, -1.45, 24.11], [-6.57, -5.94, 24.78], [-4.69, -4.3, 25.55], [-4.69, -8.78, 26.43], [-6.57, -7.04, 27.04], [-6.57, -2.56, 28.11], [-4.69, -4.31, 28.73], [-4.59, -8.68, 29.5], [-6.53, -1.37, 30.36], [-6.58, -5.94, 30.92], [-4.69, -3.0, 31.22], [-4.64, -7.44, 31.75], [-6.55, -0.19, 32.84], [-6.46, -4.06, 32.88], [-5.04, -6.24, 34.03], [-0.94, -1.91, 6.95], [-2.82, -0.22, 7.66], [-2.82, -4.73, 8.41], [-8.45, -3.11, 9.15], [-8.45, -7.51, 9.93], [-2.82, -1.5, 9.95], [-2.82, -5.93, 10.68], [-8.45, -4.29, 11.44], [-8.45, -8.78, 12.32], [-10.33, -7.04, 12.94], [-2.82, -2.56, 14.01], [-8.45, -4.31, 14.63], [-8.45, -8.78, 15.5], [-2.82, -1.46, 16.27], [-2.82, -5.93, 16.95], [-8.45, -3.02, 17.06], [-8.45, -7.49, 17.73], [-2.82, -0.18, 18.5], [-2.82, -4.65, 19.37], [-8.45, -6.39, 19.99], [-0.94, -1.92, 21.06], [-2.82, -0.17, 21.68], [-2.82, -4.65, 22.55], [-8.45, -3.01, 23.32], [-8.45, -7.5, 24.0], [-2.82, -1.45, 24.11], [-2.82, -5.94, 24.78], [-8.45, -4.3, 25.55], [-8.45, -8.78, 26.43], [-10.33, -7.04, 27.04], [-2.82, -2.56, 28.11], [-8.45, -4.31, 28.73], [-8.52, -8.64, 29.54], [-2.81, -1.23, 30.24], [-2.86, -5.83, 31.07], [-8.38, -2.98, 31.3], [-8.55, -7.4, 31.8], [-2.97, -0.03, 32.95], [-2.57, -2.65, 33.46], [-8.52, -5.79, 33.88], [-7.63, -7.15, 46.79], [-8.67, -8.37, 44.51], [-6.7, -6.01, 42.28], [-7.72, -7.23, 40.03], [-8.75, -8.44, 37.69], [-7.18, -8.75, 35.31], [-2.37, -5.36, 46.79], [-3.41, -6.58, 44.51], [-8.96, -4.22, 42.28], [-2.48, -5.41, 40.06], [-3.48, -6.64, 37.87], [-9.46, -7.02, 35.56], [-5.0, -6.25, 46.79], [-6.04, -7.47, 44.51], [-4.08, -5.11, 42.28], [-5.11, -6.31, 40.05], [-6.12, -7.53, 37.77], [-4.49, -7.91, 35.53], [-2.0, -2.67, 46.79], [-3.04, -3.89, 44.51], [-1.07, -1.53, 42.28], [-2.14, -2.72, 40.06], [-3.21, -3.9, 37.85], [-9.13, -4.19, 35.51], [-4.63, -3.57, 46.79], [-5.67, -4.79, 44.51], [-3.7, -2.43, 42.28], [-4.78, -3.6, 40.05], [-5.82, -4.81, 37.83], [-4.11, -5.07, 35.69], [-7.26, -4.46, 46.79], [-8.29, -5.68, 44.51], [-6.33, -3.32, 42.28], [-7.39, -4.52, 40.05], [-8.38, -5.74, 37.81], [-6.86, -6.07, 35.51], [-4.25, -0.88, 46.79], [-5.29, -2.1, 44.51], [-7.08, -8.69, 42.28], [-4.38, -0.94, 40.02], [-5.52, -2.1, 37.76], [-4.0, -2.4, 35.58], [-6.88, -1.78, 46.79], [-7.92, -3.0, 44.51], [-5.95, -0.64, 42.28], [-7.03, -1.83, 40.04], [-8.1, -3.03, 37.8], [-6.54, -3.33, 35.44], [-10.26, -8.04, 46.79], [-7.54, -0.31, 44.51], [-9.33, -6.9, 42.28], [-10.34, -8.12, 40.04], [-0.13, -0.34, 37.74], [-6.13, -0.69, 35.12], [-5.38, -8.94, 46.79], [-2.66, -1.21, 44.51], [-4.45, -7.8, 42.28], [-1.72, -0.05, 40.03], [-2.81, -1.23, 37.79], [-1.24, -1.55, 35.49]], "largest_force_eV_per_A": 0.019}, "notes_on_the_results": {"warnings": ["The joined cell has rearranged, moving an atom of Sn in Sn₂S₃ by 2.0 Å, and another search could end elsewhere."]}, "run_times": ["structure search with the learned potential PET-MAD and D3 (140 atoms): 239 s on 16 vCPUs (Intel Xeon).", "r²SCAN+rVV10 potentials and edges of a bulk crystal in our DFT code (20 atoms): 20 s on 16 vCPUs (AMD EPYC).", "HSE06 band edges of a bulk crystal in our DFT code (20 atoms): 7 s on 60 vCPUs (AMD EPYC).", "r²SCAN+rVV10 relaxation of a slab in our DFT code, 3 runs (60 to 140 atoms): 36 to 355 s each on 16 vCPUs (AMD EPYC).", "r²SCAN+rVV10 single point of a slab in our DFT code (140 atoms): 300 s on 60 vCPUs (Intel Xeon).", "r²SCAN+rVV10 single point of a slab in our DFT code, 2 runs (60 to 80 atoms): 80 to 115 s each on 16 vCPUs (AMD EPYC)."]}